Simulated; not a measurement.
{"series": "Pairs of Li on a site of Mg with a defect on a site of O in rock-salt MgO, at the charge 0", "what_changes": "the partner", "about": "These values are gathered from the members' own records, and the series may have further members that aren't given here. A pair of members is compared in the methods that have both. The methods disagree on it if two put it in opposite orders, each by more than any stated margin, and it's otherwise too close to tell if one is within that margin. Signs are counted likewise. A percentage is null where the mean size is within the margin. Agreement between methods doesn't show that they're right.", "quantities": [{"quantity": "the relaxation volume, in Å³", "methods_and_checks": ["Plane-wave PAW DFT, from supercells' stresses, with each method on its own lattice. Against measurements, and as a share of their mean size, HSE06 missed the volumes of 12 dopants in Si, Ge, GaAs and diamond by 20% on average, the pressure shifts of 16 levels in Si, Ge, GaAs and InP by 19%, and the traceless dipoles of 6 defects in Si and diamond by 26%, with every clear sign right. Most of those levels' shifts are largely the band's own. No other host was checked, and so no oxide or nitride."], "members": [{"member": "F on a site of O", "HSE06": 0.2, "DD-r²SCAN": 0.0, "r²SCAN": 0.1}, {"member": "N on a site of O", "HSE06": 2.7, "DD-r²SCAN": 2.9, "r²SCAN": 2.4}, {"member": "a vacancy of O", "HSE06": 0.9, "DD-r²SCAN": 0.8, "r²SCAN": 0.9}], "agreement": {"margin": 0.7, "all methods": {"on_each_member's_sign": {"agree": 2, "disagree": 0, "too_close_to_tell": 1}, "on_each_pair's_order": {"agree": 2, "disagree": 0, "too_close_to_tell": 1}}, "DD-r²SCAN against HSE06": {"on_each_member's_sign": {"agree": 2, "disagree": 0, "too_close_to_tell": 1}, "on_each_pair's_order": {"agree": 2, "disagree": 0, "too_close_to_tell": 1}, "mean_difference": -0.0333, "mean_absolute_difference_as_percent_of_the_mean_size": 13.2, "mean_absolute_difference_in_changes_between_members_as_percent_of_their_mean_size": 16.0}, "r²SCAN against HSE06": {"on_each_member's_sign": {"agree": 2, "disagree": 0, "too_close_to_tell": 1}, "on_each_pair's_order": {"agree": 2, "disagree": 0, "too_close_to_tell": 1}, "mean_difference": -0.133, "mean_absolute_difference_as_percent_of_the_mean_size": 10.5, "mean_absolute_difference_in_changes_between_members_as_percent_of_their_mean_size": 12.0}}}]}